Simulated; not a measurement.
{"material": "F-43m GaP(110) on Fddd SrN₆(001)", "family": "junctions of semiconductors and insulators", "design": {"substrate": "SrN6", "film": "GaP", "fit": 1}, "method": "One abrupt interface between two stoichiometric slabs in vacuum, at 0 K, with the film strained to the substrate. Indices are on the axes of each space group's standard setting. Each crystal was relaxed beforehand in r²SCAN+rVV10 in VASP. The learned potential PET-MAD ranked its faces and endings, and with D3 chose the arrangement, and but for magnetic metals and some other magnets set the film's thinning and inner displacements and each slab's far face, which DFT holds as they are. r²SCAN+rVV10 in our DFT code (PAW, 480 eV, dipole correction) relaxed up to 6 Å on each side of the interface, and the same atoms of each slab alone, for up to three pairs of endings. The values are those of the pair with the highest work of separation less the cost of its two cuts, which is the potential's less what the bare slabs gain in DFT. Band edges are those of the unstrained bulk crystals in HSE06, plus any spin–orbit shift from r²SCAN in VASP, lined up by the atoms' potentials in each slab's middle, and followed to the interface along any field there.", "check_against_measurements": {"summary": "The valence offsets were compared with published measurements on 103 pairs, whatever face was measured, and the conduction offsets on 40, many of them derived from measured gaps. They were 0.91 and 0.93 eV off (root mean square). Half of the valence offsets were within 0.38 eV, but 19 missed by over 1 eV, and the worst by 3.9 eV. Sorted afterwards, those with a face that is said to be made neutral by a partly filled plane, or with a warning of a field, did no better than predicting no change, and those with a gap of over 6 eV were about 1.2 eV off. The work and the dipole are unchecked. About a fifth of the library was added after this comparison: most of its magnets, ordered alloys and semimetals, every crystal of over 24 atoms, and those with Pr, Nd or a noble gas.", "properties": {"valence offset": {"bar": "missed, with a mean error in a change of 0.92 eV, against a bar of 0.35 and 1.76 for predicting no change", "least_change_taken_as_resolved": "0.95 eV"}, "conduction offset": {"bar": "missed, with a mean error in a change of 0.70 eV, against a bar of 0.35 and 1.42 for predicting no change", "least_change_taken_as_resolved": "0.95 eV"}}}, "known_limit": "Our DFT code often warns that a k-mesh, which is shifted off Γ, lacks the crystal's symmetry. For 107 bulk crystals with that warning, the HSE06 gaps were within 0.1 eV of VASP's. Its effect on the slabs is untested.", "warnings": ["Nothing tests how far the two crystals would react in time, or whether this interface could be grown. Other faces, endings or oxygen contents can give very different values."], "caution": "Some of these results are doubtful; see the notes after them.", "substrate": {"formula": "SrN6", "space_group": "Fddd", "lattice_lengths_A": [6.105, 11.567, 11.611], "face": "(001)", "cells_in_the_ending": 1, "outer_planes_before_relaxing": "N₃, Sr at 1.5 Å, N₆ at 2.9 Å (the cut goes through a plane of N₆, and leaves it partly filled, with N₃)", "on_the_relaxed_bare_face": "each element's outermost atom lies at a depth of 0.0 Å for N and 1.6 Å for Sr", "hse06_gap_eV": 4.91, "r2scan_rvv10_gap_without_spin_orbit_coupling_eV": 4.04, "spin_orbit_coupling_included": true, "bare_ionisation_energy_eV": 8.05, "bare_electron_affinity_eV": 3.14}, "film": {"formula": "GaP", "space_group": "F-43m", "lattice_lengths_A": [5.434, 5.434, 5.434], "face": "(110)", "cells_in_the_ending": 1, "outer_planes_before_relaxing": "GaP, GaP at 1.9 Å", "on_the_relaxed_bare_face": "each element's outermost atom lies at a depth of 0.0 Å for P and 0.6 Å for Ga", "note": "The lattice lengths are the unstrained crystal's, and the bare levels the strained film's.", "hse06_gap_eV": 2.21, "r2scan_rvv10_gap_without_spin_orbit_coupling_eV": 1.79, "spin_orbit_coupling_included": true, "bare_ionisation_energy_eV": 5.75, "bare_electron_affinity_eV": 3.54}, "fit": "5 cells of GaP(110) on 3 of SrN₆(001), with [1-1-2] along [110], in 105.9 Å² and 247 atoms; the film is strained by +3.3% and −1.8% in the plane and +0.0% along its normal", "values": {"valence_offset_eV": 2.41, "conduction_offset_eV": -0.29, "work_of_separation_J_per_m2": 0.57, "shortest_distance_across_A": 2.09, "interface_dipole_eV": 0.11, "alignment": "straddling (type I), with the lower conduction edge in GaP and the higher valence edge in GaP"}, "standard_errors": {"valence_offset_eV": 0.07, "conduction_offset_eV": 0.07, "interface_dipole_eV": 0.17, "shortest_distance_across_A": 0.01}, "definitions": {"valence_offset_eV": "The film's valence edge less the substrate's.", "conduction_offset_eV": "The film's conduction edge less the substrate's.", "work_of_separation_J_per_m2": "The energy to part the interface into two relaxed slabs, with the film still strained.", "shortest_distance_across_A": "The shortest distance between an atom of the substrate and one of the film.", "interface_dipole_eV": "How far joining raises the film's levels against the substrate's, from where a common vacuum level puts them.", "standard_errors": "Rough allowances for tied endings, a field in a slab, charge in r²SCAN's bands or a semimetal's gap on the k-mesh. They aren't statistical, and leave out the method's own error."}, "search": ["the learned potential PET-MAD, with D3's dispersion, relaxed 32 placings of 2 pairs of endings, and has a work of separation of 0.51 J/m² for this one", "SrN₆ ends, before relaxing and in one cell of its face, in N₃, Sr at 1.5 Å, N₆ at 2.9 Å (the cut goes through a plane of N₆, and leaves it partly filled, with N₃)", "GaP ends, before relaxing and in one cell of its face, in GaP, GaP at 1.9 Å"], "other_endings": ["in the same DFT with SrN₆ ending in another arrangement of the same planes, which ranks 0.04 J/m² behind: valence offset +2.26 eV, conduction offset −0.44 eV, dipole +0.46 eV and work of separation 0.57 J/m², with a bare ionisation energy of 7.55 eV for SrN₆ and Ga–N nearest across (its joined cell's furthest atom, of N, moved 1.67 Å; less sure, for a rearranged joined cell)", "another pair of endings ties with the first, in this ranking or in the potential's alone, so its values could have come first"], "bonding": "shortest distance across 2.09 Å (Ga–N, the film's atom first); contacts within 1.17 times their covalent radii and 0.7 Å of both atoms' shortest: Ga–N 1.9 per nm² at 2.09–2.11 Å, P–Sr 2.8 per nm² at 3.10–3.12 Å", "structure": {"cell_A": [[3.052, 5.784, 0.0], [-15.262, 5.784, 0.0], [0.0, 0.0, 53.76]], "symbols": "N N N Sr N N N N N N Sr N N N N N N Sr N N N N N N Sr N N N N N N Sr N N N N N N Sr N N N N N N Sr N N N N N N Sr N N N N N N Sr N N N N N N Sr N N N N N N Sr N N N N N N Sr N N N N N N Sr N N N N N N Sr N N N N N N Sr N N N N N N Sr N N N N N N Sr N N N N N N Sr N N N N N N Sr N N N N N N Sr N N N N N N Sr N N N Ga P Ga P Ga P Ga P Ga P Ga P Ga P Ga P Ga P Ga P Ga P Ga P Ga P Ga P Ga P Ga P Ga P Ga P Ga P Ga P Ga P Ga P Ga P Ga P Ga P Ga P Ga P Ga P Ga P Ga P Ga P Ga P Ga P Ga P Ga P Ga P Ga P Ga P Ga P Ga P Ga P Ga P Ga P Ga P Ga P Ga P Ga P Ga P Ga P Ga P", "substrate_atoms": 147, "positions_from_the_learned_potential_A": [[-6.11, 5.76, 7.16], [-13.38, 5.6, 7.15], [-4.96, 5.92, 7.16], [-3.06, 5.79, 8.77], [-7.0, 6.54, 10.19], [-11.32, 5.03, 10.2], [-6.11, 5.79, 10.21], [-7.63, 2.9, 10.08], [-9.76, 7.97, 10.1], [-8.56, 3.61, 10.1], [-7.63, 8.68, 11.65], [-9.79, 9.45, 13.07], [-5.47, 7.9, 13.07], [-4.58, 8.68, 13.09], [-3.05, 5.78, 13.09], [-10.05, 5.01, 13.11], [-8.27, 6.56, 13.11], [-6.1, 5.78, 14.54], [-3.94, 6.56, 15.98], [-11.32, 10.8, 15.98], [-3.05, 5.78, 15.99], [-7.63, 8.68, 15.99], [-6.74, 7.9, 16.01], [-8.52, 9.45, 16.01], [-4.58, 8.68, 17.44], [-6.74, 9.45, 18.88], [-8.52, 7.9, 18.88], [-7.63, 8.68, 18.9], [-6.1, 5.78, 18.9], [-13.1, 5.01, 18.91], [-5.22, 6.56, 18.91], [-3.05, 5.78, 20.35], [-6.99, 6.56, 21.78], [-11.32, 5.01, 21.78], [-6.1, 5.78, 21.8], [-4.58, 8.68, 21.8], [-9.8, 7.9, 21.82], [-8.52, 3.66, 21.82], [-7.65, 8.66, 23.31], [-9.75, 9.33, 24.98], [-5.55, 7.96, 24.96], [-4.59, 8.63, 24.96], [-3.09, 5.82, 24.59], [-10.15, 5.1, 24.8], [-8.21, 6.41, 24.75], [-6.07, 5.69, 26.23], [-3.55, 6.31, 27.52], [-11.73, 11.32, 27.65], [-9.07, 5.92, 27.6], [-12.22, 5.76, 7.16], [-1.17, 5.6, 7.15], [-11.06, 5.92, 7.16], [-9.16, 5.79, 8.77], [-13.1, 6.54, 10.19], [0.89, 5.03, 10.2], [-12.21, 5.79, 10.21], [-10.69, 8.68, 10.08], [-0.6, 2.19, 10.1], [-11.61, 9.4, 10.1], [1.52, 2.89, 11.65], [-0.64, 3.66, 13.07], [-11.57, 7.9, 13.07], [-10.68, 8.68, 13.09], [-9.16, 5.78, 13.09], [2.16, 5.01, 13.11], [-14.37, 6.56, 13.11], [-12.21, 5.78, 14.54], [-10.05, 6.56, 15.98], [-2.16, 5.01, 15.98], [-9.16, 5.78, 15.99], [1.53, 2.89, 15.99], [-12.85, 7.9, 16.01], [0.64, 3.66, 16.01], [-10.68, 8.68, 17.44], [-12.85, 9.45, 18.88], [0.64, 2.12, 18.88], [1.53, 2.89, 18.9], [-12.21, 5.78, 18.9], [-0.89, 5.01, 18.91], [-11.32, 6.56, 18.91], [-9.16, 5.78, 20.35], [-13.1, 6.56, 21.78], [0.89, 5.01, 21.78], [-12.21, 5.78, 21.8], [-10.68, 8.68, 21.8], [-0.64, 2.12, 21.82], [-11.57, 9.45, 21.82], [-13.7, 8.65, 23.2], [-0.57, 3.62, 24.61], [-11.66, 7.96, 24.95], [-10.71, 8.64, 24.98], [-9.18, 5.75, 24.75], [2.18, 5.05, 24.65], [-14.24, 6.41, 24.6], [-12.31, 5.78, 26.28], [-9.71, 6.89, 27.55], [-1.99, 4.63, 27.04], [-0.12, 0.73, 27.3], [-0.01, 5.76, 7.16], [-7.27, 5.6, 7.15], [1.15, 5.92, 7.16], [-0.01, 0.01, 8.77], [-0.9, 6.54, 10.19], [-5.21, 5.03, 10.2], [-0.0, 5.79, 10.21], [-1.53, 2.9, 10.08], [-3.66, 7.97, 10.1], [-2.45, 3.61, 10.1], [-4.58, 2.89, 11.65], [-6.74, 3.66, 13.07], [-2.41, 2.12, 13.07], [-1.53, 2.89, 13.09], [3.05, 5.78, 13.09], [-3.94, 5.01, 13.11], [-2.16, 6.56, 13.11], [-0.0, 5.78, 14.54], [-0.89, 0.77, 15.98], [-8.27, 5.01, 15.98], [3.05, 5.78, 15.99], [-4.58, 2.89, 15.99], [-3.69, 2.12, 16.01], [-5.47, 3.66, 16.01], [-1.53, 2.89, 17.44], [-3.69, 3.66, 18.88], [-5.47, 2.12, 18.88], [-4.58, 2.89, 18.9], [-0.0, 5.78, 18.9], [-6.99, 5.01, 18.91], [0.89, 6.56, 18.91], [3.05, 5.78, 20.35], [-0.89, 6.56, 21.78], [-5.22, 5.01, 21.78], [-0.0, 5.78, 21.8], [-1.53, 2.89, 21.8], [-3.69, 7.9, 21.82], [-2.41, 3.66, 21.82], [-4.61, 2.91, 23.2], [-6.68, 3.52, 24.92], [-2.48, 2.28, 24.67], [-1.52, 2.95, 24.65], [-12.13, 11.52, 24.61], [-4.04, 5.14, 24.62], [-2.13, 6.5, 24.6], [0.06, 5.82, 25.91], [-0.72, 1.64, 26.94], [-8.44, 4.92, 27.63], [-2.75, 5.46, 27.29], [-6.02, 2.94, 46.02], [-3.05, 6.48, 46.61], [-4.15, 5.99, 44.56], [-4.43, 3.66, 44.48], [-5.69, 3.11, 42.55], [-2.93, 6.55, 42.58], [-4.16, 6.01, 40.65], [-4.44, 3.68, 40.65], [-5.68, 3.12, 38.73], [-2.91, 6.57, 38.73], [-4.16, 6.01, 36.81], [-4.44, 3.68, 36.81], [-5.68, 3.12, 34.89], [-2.91, 6.57, 34.89], [-4.16, 5.99, 32.98], [-4.45, 3.66, 32.96], [-5.71, 3.11, 31.01], [-2.9, 6.55, 31.09], [-4.37, 5.96, 29.38], [-4.62, 3.62, 29.01], [-7.85, 6.41, 46.02], [-7.93, 4.17, 46.61], [-9.03, 3.68, 44.56], [-6.26, 7.13, 44.48], [-7.52, 6.58, 42.55], [-7.81, 4.24, 42.58], [-9.04, 3.7, 40.65], [-6.27, 7.15, 40.65], [-7.51, 6.59, 38.73], [-7.79, 4.25, 38.73], [-9.04, 3.7, 36.81], [-6.27, 7.15, 36.81], [-7.51, 6.59, 34.89], [-7.79, 4.25, 34.89], [-9.04, 3.7, 32.96], [-6.27, 7.15, 32.97], [-7.48, 6.62, 30.99], [-7.8, 4.29, 31.05], [-9.26, 3.69, 29.31], [-6.34, 7.17, 29.01], [0.69, 1.79, 46.02], [-11.59, 11.11, 46.61], [-12.69, 10.62, 44.56], [-12.98, 8.29, 44.48], [1.02, 1.95, 42.55], [-11.48, 11.18, 42.58], [2.56, 4.85, 40.65], [-12.98, 8.3, 40.65], [1.03, 1.96, 38.73], [-11.46, 11.2, 38.73], [2.56, 4.85, 36.81], [-12.98, 8.3, 36.81], [1.03, 1.96, 34.89], [-11.46, 11.2, 34.89], [2.54, 4.85, 32.98], [-13.01, 8.3, 32.94], [-14.16, 7.73, 30.91], [-11.46, 11.19, 31.1], [-12.75, 10.52, 29.28], [-12.98, 8.22, 28.91], [-9.68, 9.88, 46.02], [-9.76, 7.64, 46.61], [-10.86, 7.15, 44.56], [-11.15, 4.82, 44.48], [-9.35, 10.05, 42.55], [-9.64, 7.71, 42.58], [-10.87, 7.17, 40.65], [-11.15, 4.83, 40.65], [-9.34, 10.06, 38.73], [-9.62, 7.72, 38.73], [-10.87, 7.17, 36.81], [-11.15, 4.83, 36.81], [-9.34, 10.06, 34.89], [-9.62, 7.72, 34.89], [-10.9, 7.14, 33.0], [-11.17, 4.81, 32.98], [-9.4, 10.02, 31.08], [-9.61, 7.69, 31.12], [-11.05, 7.01, 29.43], [-11.37, 4.72, 29.11], [-1.14, 5.26, 46.02], [-1.21, 3.01, 46.61], [-2.32, 2.52, 44.56], [0.45, 5.98, 44.48], [-0.81, 5.42, 42.55], [-1.1, 3.08, 42.58], [-2.32, 2.54, 40.65], [0.45, 5.99, 40.65], [-0.8, 5.43, 38.73], [-1.08, 3.1, 38.73], [-2.32, 2.54, 36.81], [0.45, 5.99, 36.81], [-0.8, 5.43, 34.89], [-1.08, 3.1, 34.89], [-2.32, 2.53, 32.96], [0.43, 5.98, 32.96], [-0.79, 5.41, 30.99], [-1.05, 3.08, 31.02], [-2.67, 2.43, 29.47], [0.41, 5.92, 29.04]], "relaxed_positions_A": [[-6.11, 5.76, 7.16], [-13.38, 5.6, 7.15], [-4.96, 5.92, 7.16], [-3.06, 5.79, 8.77], [-7.0, 6.54, 10.19], [-11.32, 5.03, 10.2], [-6.11, 5.79, 10.21], [-7.63, 2.9, 10.08], [-9.76, 7.97, 10.1], [-8.56, 3.61, 10.1], [-7.63, 8.68, 11.65], [-9.79, 9.45, 13.07], [-5.47, 7.9, 13.07], [-4.58, 8.68, 13.09], [-3.05, 5.78, 13.09], [-10.05, 5.01, 13.11], [-8.27, 6.56, 13.11], [-6.1, 5.78, 14.54], [-3.94, 6.56, 15.98], [-11.32, 10.8, 15.98], [-3.05, 5.78, 15.99], [-7.63, 8.68, 15.99], [-6.74, 7.9, 16.01], [-8.52, 9.45, 16.01], [-4.58, 8.68, 17.44], [-6.74, 9.45, 18.88], [-8.52, 7.9, 18.88], [-7.63, 8.68, 18.9], [-6.1, 5.78, 18.9], [-13.1, 5.01, 18.91], [-5.22, 6.56, 18.91], [-3.05, 5.78, 20.35], [-6.99, 6.56, 21.78], [-11.32, 5.01, 21.78], [-6.1, 5.78, 21.8], [-4.58, 8.68, 21.8], [-9.8, 7.9, 21.82], [-8.52, 3.66, 21.82], [-7.64, 8.67, 23.33], [-9.76, 9.37, 24.94], [-5.54, 7.94, 24.91], [-4.59, 8.63, 24.9], [-3.08, 5.81, 24.55], [-10.14, 5.08, 24.75], [-8.21, 6.42, 24.69], [-6.06, 5.68, 26.26], [-3.61, 6.28, 27.47], [-11.7, 11.32, 27.63], [-9.09, 5.9, 27.5], [-12.22, 5.76, 7.16], [-1.17, 5.6, 7.15], [-11.06, 5.92, 7.16], [-9.16, 5.79, 8.77], [-13.1, 6.54, 10.19], [0.89, 5.03, 10.2], [-12.21, 5.79, 10.21], [-10.69, 8.68, 10.08], [-0.6, 2.19, 10.1], [-11.61, 9.4, 10.1], [1.52, 2.89, 11.65], [-0.64, 3.66, 13.07], [-11.57, 7.9, 13.07], [-10.68, 8.68, 13.09], [-9.16, 5.78, 13.09], [2.16, 5.01, 13.11], [-14.37, 6.56, 13.11], [-12.21, 5.78, 14.54], [-10.05, 6.56, 15.98], [-2.16, 5.01, 15.98], [-9.16, 5.78, 15.99], [1.53, 2.89, 15.99], [-12.85, 7.9, 16.01], [0.64, 3.66, 16.01], [-10.68, 8.68, 17.44], [-12.85, 9.45, 18.88], [0.64, 2.12, 18.88], [1.53, 2.89, 18.9], [-12.21, 5.78, 18.9], [-0.89, 5.01, 18.91], [-11.32, 6.56, 18.91], [-9.16, 5.78, 20.35], [-13.1, 6.56, 21.78], [0.89, 5.01, 21.78], [-12.21, 5.78, 21.8], [-10.68, 8.68, 21.8], [-0.64, 2.12, 21.82], [-11.57, 9.45, 21.82], [-13.7, 8.66, 23.22], [-0.57, 3.63, 24.61], [-11.63, 7.97, 24.88], [-10.7, 8.67, 24.92], [-9.17, 5.75, 24.7], [2.18, 5.06, 24.62], [-14.25, 6.44, 24.58], [-12.3, 5.83, 26.31], [-9.8, 6.83, 27.46], [-1.99, 4.62, 27.05], [-0.12, 0.72, 27.28], [-0.01, 5.76, 7.16], [-7.27, 5.6, 7.15], [1.15, 5.92, 7.16], [-0.01, 0.01, 8.77], [-0.9, 6.54, 10.19], [-5.21, 5.03, 10.2], [-0.0, 5.79, 10.21], [-1.53, 2.9, 10.08], [-3.66, 7.97, 10.1], [-2.45, 3.61, 10.1], [-4.58, 2.89, 11.65], [-6.74, 3.66, 13.07], [-2.41, 2.12, 13.07], [-1.53, 2.89, 13.09], [3.05, 5.78, 13.09], [-3.94, 5.01, 13.11], [-2.16, 6.56, 13.11], [0.0, 5.78, 14.54], [-0.89, 0.77, 15.98], [-8.27, 5.01, 15.98], [3.05, 5.78, 15.99], [-4.58, 2.89, 15.99], [-3.69, 2.12, 16.01], [-5.47, 3.66, 16.01], [-1.53, 2.89, 17.44], [-3.69, 3.66, 18.88], [-5.47, 2.12, 18.88], [-4.58, 2.89, 18.9], [0.0, 5.78, 18.9], [-6.99, 5.01, 18.91], [0.89, 6.56, 18.91], [3.05, 5.78, 20.35], [-0.89, 6.56, 21.78], [-5.22, 5.01, 21.78], [0.0, 5.78, 21.8], [-1.53, 2.89, 21.8], [-3.69, 7.9, 21.82], [-2.41, 3.66, 21.82], [-4.61, 2.91, 23.22], [-6.7, 3.53, 24.87], [-2.47, 2.27, 24.65], [-1.52, 2.96, 24.64], [-12.13, 11.53, 24.58], [-4.02, 5.12, 24.58], [-2.13, 6.5, 24.57], [0.06, 5.84, 25.95], [-0.76, 1.62, 26.95], [-8.42, 4.92, 27.59], [-2.77, 5.45, 27.25], [-6.02, 2.94, 46.0], [-3.05, 6.47, 46.59], [-4.15, 5.99, 44.54], [-4.43, 3.65, 44.46], [-5.69, 3.1, 42.53], [-2.93, 6.55, 42.57], [-4.15, 6.0, 40.63], [-4.43, 3.67, 40.63], [-5.68, 3.11, 38.71], [-2.91, 6.56, 38.71], [-4.15, 6.0, 36.79], [-4.43, 3.67, 36.79], [-5.68, 3.11, 34.87], [-2.91, 6.56, 34.87], [-4.16, 5.99, 32.96], [-4.45, 3.66, 32.93], [-5.7, 3.11, 30.98], [-2.9, 6.55, 31.05], [-4.39, 5.93, 29.38], [-4.63, 3.61, 28.95], [-7.85, 6.41, 46.0], [-7.93, 4.16, 46.59], [-9.03, 3.67, 44.54], [-6.26, 7.12, 44.46], [-7.52, 6.57, 42.53], [-7.81, 4.23, 42.57], [-9.04, 3.69, 40.63], [-6.27, 7.14, 40.63], [-7.51, 6.58, 38.71], [-7.79, 4.25, 38.71], [-9.04, 3.69, 36.79], [-6.27, 7.14, 36.79], [-7.51, 6.58, 34.87], [-7.79, 4.25, 34.87], [-9.04, 3.7, 32.95], [-6.26, 7.14, 32.94], [-7.48, 6.61, 30.98], [-7.79, 4.28, 31.03], [-9.26, 3.69, 29.31], [-6.35, 7.17, 28.98], [0.69, 1.78, 46.0], [-11.59, 11.1, 46.59], [-12.69, 10.61, 44.54], [-12.98, 8.28, 44.46], [1.02, 1.94, 42.53], [-11.47, 11.17, 42.57], [2.56, 4.84, 40.63], [-12.98, 8.29, 40.63], [1.03, 1.95, 38.71], [-11.46, 11.19, 38.71], [2.56, 4.84, 36.79], [-12.98, 8.29, 36.79], [1.03, 1.95, 34.87], [-11.46, 11.19, 34.87], [2.54, 4.85, 32.97], [-13.01, 8.29, 32.91], [-14.16, 7.73, 30.89], [-11.44, 11.19, 31.08], [-12.75, 10.52, 29.27], [-13.0, 8.23, 28.86], [-9.68, 9.88, 46.0], [-9.76, 7.63, 46.59], [-10.86, 7.14, 44.54], [-11.15, 4.81, 44.46], [-9.35, 10.04, 42.53], [-9.64, 7.7, 42.57], [-10.87, 7.16, 40.63], [-11.15, 4.82, 40.63], [-9.34, 10.05, 38.71], [-9.62, 7.72, 38.71], [-10.87, 7.16, 36.79], [-11.15, 4.82, 36.79], [-9.34, 10.05, 34.87], [-9.62, 7.72, 34.87], [-10.9, 7.15, 32.98], [-11.15, 4.81, 32.96], [-9.39, 10.02, 31.07], [-9.61, 7.69, 31.08], [-11.08, 7.0, 29.43], [-11.37, 4.7, 29.07], [-1.14, 5.25, 46.0], [-1.21, 3.0, 46.59], [-2.32, 2.52, 44.54], [0.45, 5.97, 44.46], [-0.81, 5.41, 42.53], [-1.1, 3.08, 42.57], [-2.32, 2.53, 40.63], [0.45, 5.98, 40.63], [-0.8, 5.42, 38.71], [-1.08, 3.09, 38.71], [-2.32, 2.53, 36.79], [0.45, 5.98, 36.79], [-0.8, 5.42, 34.87], [-1.08, 3.09, 34.87], [-2.32, 2.53, 32.94], [0.43, 5.98, 32.93], [-0.79, 5.41, 30.98], [-1.05, 3.09, 30.99], [-2.66, 2.43, 29.44], [0.42, 5.92, 29.02]], "largest_force_eV_per_A": 0.074}, "notes_on_the_results": {"warnings": ["SrN₆'s bare levels, and so the dipole, are those of its partly filled plane, and may be far from a real surface's. So may the line-up, where the crystals hardly bond."]}, "run_times": ["structure search with the learned potential PET-MAD and D3 (247 atoms): 1,254 s on 16 vCPUs (AMD EPYC).", "r²SCAN+rVV10 potentials and edges of a bulk crystal in our DFT code, 2 runs (2 to 14 atoms): 3 to 7 s each on 16 vCPUs (AMD EPYC).", "HSE06 band edges of a bulk crystal in our DFT code, 2 runs (2 to 14 atoms): 8 to 13 s each on 16 vCPUs (AMD EPYC, Intel Xeon).", "r²SCAN+rVV10 relaxation of a slab in our DFT code, 5 runs (100 to 247 atoms): 82 to 3,400 s each on 16 vCPUs (AMD EPYC, Intel Xeon).", "r²SCAN+rVV10 single point of a slab in our DFT code, 5 runs (100 to 247 atoms): 60 to 911 s each on 16 vCPUs (AMD EPYC, Intel Xeon)."]}